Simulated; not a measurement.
{"formula": "RbPb2Cl5", "space_group": "P2_1/c", "property": "relaxed structure and ground state", "method": {"name": "optB88-vdW", "program": "VASP 6.6.1", "in_general": "The crystal is relaxed with density functional theory in VASP, a plane-wave PAW code, using optB88-vdW, a nonlocal van der Waals functional, with spin. DFT starts from a learned potential's guess (PET-MAD or PET-OMat) where that lies near the starting structure, and from the starting structure too where the guess goes far. A few collinear magnetic orders are tried wherever a moment survives, and the relaxation keeps the starting symmetry unless such an order lowers it. All this is at 0 K, for perfectly ordered crystals, without zero-point energy, spin–orbit coupling or a Hubbard U. VASP gives the energies, forces and stresses, and our own optimiser moves the atoms and the cell, with the stress corrected for the finite cutoff.", "caveats": ["Spin–orbit coupling, which is left out, may narrow this gap. In our tests on 186 insulators with lead, pooled over methods from PBE and r²SCAN to hybrids and G₀W₀, it took 0.3 eV off the gap in the median, and up to 1.4."]}, "structure": {"cell": {"a": 9.013, "b": 7.999, "c": 12.559, "beta": 90.2}, "sites": [["Rb", "4e", 0.0094, 0.0598, 0.3316], ["Pb", "4e", 0.2483, 0.565, 0.4938], ["Pb", "4e", 0.4943, -0.0155, 0.6749], ["Cl", "4e", 0.0407, 0.1822, 0.0755], ["Cl", "4e", 0.2761, 0.1529, 0.8099], ["Cl", "4e", 0.2702, 0.6852, 0.7202], ["Cl", "4e", 0.2822, 0.5421, 0.9982], ["Cl", "4e", 0.458, 0.1677, 0.0972]], "relaxed_in": "optB88-vdW", "starting_structure": "a guess, made by putting other elements into another crystal's structure, and relaxing or resizing it with learned potentials", "before_relaxation": {"space_group": "P2_1/c", "cell": {"a": 9.014, "b": 8.106, "c": 12.666, "beta": 90.12}, "sites": [["Rb", "4e", 0.0114, 0.0579, 0.3317], ["Pb", "4e", 0.2475, 0.5637, 0.4949], ["Pb", "4e", 0.4895, 0.0015, 0.6751], ["Cl", "4e", 0.0392, 0.1801, 0.0738], ["Cl", "4e", 0.2688, 0.1462, 0.8108], ["Cl", "4e", 0.2717, 0.6862, 0.7178], ["Cl", "4e", 0.2874, 0.5456, 0.9974], ["Cl", "4e", 0.4582, 0.1634, 0.1008]]}}, "values": {"volume_Å3_per_atom": 28.29, "density_g_per_cm3": 4.97, "formation_energy_eV_per_atom": -1.641, "band_gap_eV": 3.58, "least_direct_gap_eV": 3.72, "magnetic_order": "none"}, "notes_on_the_results": {"notes": ["Relaxed RbPb₂Cl₅: space group P2_1/c, 32 atoms in the primitive cell, 28.29 Å³ per atom, 4.97 g/cm³", "Neighbours: Rb has 9 Cl at 3.27 to 3.70 Å. Pb1 has 7 Cl at 2.90 to 3.16 Å. Pb2 has 8 Cl at 2.93 to 3.37 Å. Cl1 has 2 Pb at 2.90 and 2.91 Å (105° apart) and 3 Rb (1 at 3.27, 1 at 3.37 and 1 at 3.70 Å). Cl2 has 3 Pb (1 at 2.91, 1 at 2.93 and 1 at 3.37 Å, the nearest two 104° apart) and 2 Rb at 3.34 and 3.56 Å. Cl3 and Cl4 have 3 Pb at 2.93 to 3.18 Å and 2 Rb at 3.31 to 3.40 Å. Cl5 has 4 Pb at 2.95 to 3.14 Å.", "Formation energy: −1.641 eV per atom, from bcc Rb (space group Im-3m), fcc Pb (space group Fm-3m) and Cl₂ molecules.", "Magnetism: no moments survive from a start with parallel spins.", "Band gap (optB88-vdW): 3.58 eV, indirect, from Γ to a point near k = (0.05, 0.42, 0.36). The least direct gap is 3.72 eV, at a point near k = (0.11, 0.29, 0.19). Spin–orbit coupling, which is left out, may narrow this gap. In our tests on 186 insulators with lead, pooled over methods from PBE and r²SCAN to hybrids and G₀W₀, it took 0.3 eV off the gap in the median, and up to 1.4. Here k is in the reciprocal axes of the conventional cell."]}, "run_times": {"this_calculation": ["The learned potential PET-MAD, first guess at the structure, which DFT may not use (32 atoms): 14 s on 4 vCPUs (AMD EPYC).", "VASP, optB88-vdW single point (32 atoms, 8 k-points, spin-polarised, light settings): 6.0 min on 32 vCPUs (AMD EPYC).", "The learned potential PET-OMat, finite-difference Hessian to precondition DFT's relaxation, 2 runs (32 atoms): 13 to 20 s each on 4 vCPUs (AMD EPYC).", "VASP, optB88-vdW relaxation, 2 runs (32 atoms): 18 min (24 k-points, 3 steps) and 20 min (8 k-points, 7 steps) on 32 vCPUs (AMD EPYC).", "VASP, optB88-vdW single point with band energies (32 atoms, 12 k-points, bands at 168 k-points): 35 min on 32 vCPUs (AMD EPYC).", "Together these used 42 vCPU-hours."]}}